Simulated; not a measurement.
{"formula": "Ca3In2Ge3", "space_group": "Cmcm", "property": "orbital make-up of the electronic states", "method": {"name": "r²SCAN, with Löwdin's projections of the states", "program": "our DFT code", "known_error": "In our tests on 61 crystals, our DFT code and VASP agreed within 0.05 eV on a centre and 1 point on a share nine times in ten, but another choice of orbitals often changes a share by 10 to 60% of itself, and typically moves a centre by 0.1 eV, or by 0.3 for an early metal's d and 0.7 for a metal's p."}, "notes": ["Our DFT code projects the states on free atoms' orbitals, made orthogonal by Löwdin's method, and our own script averages over energy, so counts and shares are approximate.", "A shell's centre is the mean energy of the middle 80% of its filled states, over all its element's atoms, and its marks are the means around their 10% and 90% points. Its count includes its share of the bonds, so a formally empty shell has one too.", "Energies are from the Fermi level, and states are counted down to −17 eV. A shell may have gaps between its marks, so its centre is a mean and needn't be a level. Weight in a distant band can pull a mark far out, and the centre too.", "Densities of states are of both spins, and are converged to about 5%, except beside narrow peaks and in dips. Those at the Fermi level are averaged over about 0.1 eV, so beside a steep edge they take in its tail.", "The rest of the states lies in shells that aren't named, such as most elements' outer s, or in no orbital, as between the atoms. Most metals' empty p shells aren't projected on, so their neighbours' counts and shares take in part of that weight.", "The empty d shell of Ca is projected on for the shares, and not for the counts.", "The d shell of Ca is wide enough to take in part of the neighbours' states, so its weight at the Fermi level can be too high.", "These states are calculated without spin–orbit coupling, which would split In 5p."], "values": {"filled_shells": {"In 5s": {"electrons_per_atom": 1.2, "centre_eV": -6.23, "lower_mark_eV": -10.0, "upper_mark_eV": -2.8}, "In 5p": {"electrons_per_atom": 2.2, "centre_eV": -3.82, "lower_mark_eV": -9.1, "upper_mark_eV": -1.0}, "Ge 4s": {"electrons_per_atom": 1.6, "centre_eV": -8.22, "lower_mark_eV": -10.2, "upper_mark_eV": -3.3}, "Ge 4p": {"electrons_per_atom": 3.4, "centre_eV": -2.51, "lower_mark_eV": -5.6, "upper_mark_eV": -0.7}}, "states_at_the_fermi_level_per_eV_per_atom": 0.27, "mean_states_per_eV_per_atom_in_ranges_from_the_fermi_level": {"−1.5 to 0 eV": 0.37, "−0.3 to 0 eV": 0.29, "0 to 0.3 eV": 0.34, "0 to 1.5 eV": 0.44}, "shares_at_the_fermi_level_percent": {"Ca 3d": 34, "Ge 4p": 34, "In 5p": 14, "Ge 4s": 5, "In 5s": 4, "the rest": 10}, "states_at_the_fermi_level_per_eV_per_atom_of_its_element": {"Ca 3d": 0.24, "In 5s": 0.039, "In 5p": 0.15, "Ge 4s": 0.036, "Ge 4p": 0.24}}, "structure": {"cell": {"a": 4.431, "b": 11.889, "c": 15.048}, "sites": [["Ca", "4c", 0, 0.1647, 0.25], ["Ca", "8f", 0, 0.4429, 0.1156], ["In", "8f", 0, 0.2571, 0.5952], ["Ge", "4c", 0, 0.8768, 0.25], ["Ge", "8f", 0, 0.1129, 0.0508]], "relaxed_in": "r²SCAN", "starting_structure": "a guess, made by putting other elements into a known structure and scaling its cell"}, "ground_state": {"method": "r²SCAN", "program": "our DFT code", "energy_above_hull_meV_per_atom": 92, "magnetic_order": "none"}, "notes_on_the_results": {"notes": ["Within 1.5 eV of the Fermi level the density of states, per eV and atom and averaged over about 0.1 eV, is highest (0.59) at the upper end of that range. Within 1.5 eV of the Fermi level it is lowest (0.25) at −0.05 eV."]}, "run_times": {"this_property": ["Our DFT code, r²SCAN single point with density of states, 2 runs (16 atoms, 243 k-points, 1,280-point k-mesh for the density of states): 1.9 to 2.9 min each on 16 vCPUs (Intel Xeon).", "Of these, the runs added for the analysis of the shells (methods run: r²SCAN) used 31 vCPU-minutes.", "Of these, the runs added for the analysis of the Fermi level (methods run: r²SCAN) used 46 vCPU-minutes.", "A calculation may also rest on runs that weren't added for it."]}}